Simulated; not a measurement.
{"material": "Pbcn CaNb₂O₆(010) on I4/mmm Ba₂ZrS₄(001)", "family": "junctions of semiconductors and insulators", "design": {"substrate": "Ba2ZrS4", "film": "CaNb2O6", "fit": 1}, "method": "One abrupt interface between two stoichiometric slabs in vacuum, at 0 K, with the film strained to the substrate. Indices are on the axes of each space group's standard setting. Each crystal was relaxed beforehand in r²SCAN+rVV10 in VASP. The learned potential PET-MAD ranked its faces and endings, and with D3 chose the arrangement, and but for magnetic metals and some other magnets set the film's thinning and inner displacements and each slab's far face, which DFT holds as they are. r²SCAN+rVV10 in our DFT code (PAW, 480 eV, dipole correction) relaxed up to 6 Å on each side of the interface, and the same atoms of each slab alone, for up to three pairs of endings. The values are those of the pair with the highest work of separation less the cost of its two cuts, which is the potential's less what the bare slabs gain in DFT. Band edges are those of the unstrained bulk crystals in HSE06, plus any spin–orbit shift from r²SCAN in VASP, lined up by the atoms' potentials in each slab's middle, and followed to the interface along any field there.", "check_against_measurements": {"summary": "The valence offsets were compared with published measurements on 103 pairs, whatever face was measured, and the conduction offsets on 40, many of them derived from measured gaps. They were 0.91 and 0.93 eV off (root mean square). Half of the valence offsets were within 0.38 eV, but 19 missed by over 1 eV, and the worst by 3.9 eV. Sorted afterwards, those with a face that is said to be made neutral by a partly filled plane, or with a warning of a field, did no better than predicting no change, and those with a gap of over 6 eV were about 1.2 eV off. The work and the dipole are unchecked. About a fifth of the library was added after this comparison: most of its magnets, ordered alloys and semimetals, every crystal of over 24 atoms, and those with Pr, Nd or a noble gas.", "properties": {"valence offset": {"bar": "missed, with a mean error in a change of 0.92 eV, against a bar of 0.35 and 1.76 for predicting no change", "least_change_taken_as_resolved": "0.95 eV"}, "conduction offset": {"bar": "missed, with a mean error in a change of 0.70 eV, against a bar of 0.35 and 1.42 for predicting no change", "least_change_taken_as_resolved": "0.95 eV"}}}, "known_limit": "Our DFT code often warns that a k-mesh, which is shifted off Γ, lacks the crystal's symmetry. For 107 bulk crystals with that warning, the HSE06 gaps were within 0.1 eV of VASP's. Its effect on the slabs is untested.", "warnings": ["Only those faces of CaNb₂O₆ that have small cells were tried, so it may have one of lower energy.", "Nothing tests how far the two crystals would react in time, or whether this interface could be grown. Other faces, endings or oxygen contents can give very different values."], "substrate": {"formula": "Ba2ZrS4", "space_group": "I4/mmm", "lattice_lengths_A": [4.958, 4.958, 15.764], "face": "(001)", "cells_in_the_ending": 1, "outer_planes_before_relaxing": "S, Ba at 0.3 Å, ZrS₂ at 2.6 Å", "on_the_relaxed_bare_face": "each element's outermost atom lies at a depth of 0.0 Å for S, 0.4 Å for Ba and 2.5 Å for Zr", "hse06_gap_eV": 1.36, "r2scan_rvv10_gap_without_spin_orbit_coupling_eV": 0.9, "spin_orbit_coupling_included": true, "bare_ionisation_energy_eV": 4.93, "bare_electron_affinity_eV": 3.57}, "film": {"formula": "CaNb2O6", "space_group": "Pbcn", "lattice_lengths_A": [14.981, 5.737, 5.206], "face": "(010)", "cells_in_the_ending": 1, "outer_planes_before_relaxing": "O₄, Nb₂O₂ at 0.5 Å, Ca₂ at 1.0 Å, Nb₂O₂ at 1.5 Å", "on_the_relaxed_bare_face": "each element's outermost atom lies at a depth of 0.0 Å for O, 0.8 Å for Ca and 1.1 Å for Nb", "note": "The lattice lengths are the unstrained crystal's, and the bare levels the strained film's.", "hse06_gap_eV": 5.28, "r2scan_rvv10_gap_without_spin_orbit_coupling_eV": 4.18, "spin_orbit_coupling_included": true, "bare_ionisation_energy_eV": 8.52, "bare_electron_affinity_eV": 3.23}, "fit": "1 cell of CaNb₂O₆(010) on 3 of Ba₂ZrS₄(001), with [001] along [010], in 73.8 Å² and 189 atoms; the film is strained by −0.7% and −4.8% in the plane and +3.1% along its normal", "values": {"valence_offset_eV": -2.17, "conduction_offset_eV": 1.75, "work_of_separation_J_per_m2": 0.97, "shortest_distance_across_A": 2.57, "interface_dipole_eV": 1.41, "alignment": "straddling (type I), with the lower conduction edge in Ba₂ZrS₄ and the higher valence edge in Ba₂ZrS₄"}, "standard_errors": {}, "definitions": {"valence_offset_eV": "The film's valence edge less the substrate's.", "conduction_offset_eV": "The film's conduction edge less the substrate's.", "work_of_separation_J_per_m2": "The energy to part the interface into two relaxed slabs, with the film still strained.", "shortest_distance_across_A": "The shortest distance between an atom of the substrate and one of the film.", "interface_dipole_eV": "How far joining raises the film's levels against the substrate's, from where a common vacuum level puts them."}, "search": ["the learned potential PET-MAD, with D3's dispersion, relaxed 32 placings, and has a work of separation of 1.01 J/m² for this one", "Ba₂ZrS₄ ends, before relaxing and in one cell of its face, in S, Ba at 0.3 Å, ZrS₂ at 2.6 Å", "CaNb₂O₆ ends, before relaxing and in one cell of its face, in O₄, Nb₂O₂ at 0.5 Å, Ca₂ at 1.0 Å, Nb₂O₂ at 1.5 Å"], "other_endings": [], "bonding": "shortest distance across 2.57 Å (Nb–S, the film's atom first); contacts within 1.17 times their covalent radii and 0.7 Å of both atoms' shortest: Nb–S 2.7 per nm² at 2.57 Å, O–Ba 8.1 per nm² at 2.69–3.00 Å, Ca–S 1.4 per nm² at 2.77 Å", "structure": {"cell_A": [[4.958, 0.0, 0.0], [0.0, 14.875, 0.0], [0.0, 0.0, 56.0]], "symbols": "S Ba Zr S S Ba S S Ba Zr S S Ba S S Ba Zr S S Ba S S Ba Zr S S Ba S S Ba Zr S S Ba S S Ba Zr S S Ba S S Ba Zr S S Ba S S Ba Zr S S Ba S S Ba Zr S S Ba S O O O O O O Nb Nb Ca Ca Nb Nb O O O O O O O O O O O O Nb Nb Ca Ca Nb Nb O O O O O O O O O O O O Nb Nb Ca Ca Nb Nb O O O O O O O O O O O O Nb Nb Ca Ca Nb Nb O O O O O O O O O O O O Nb Nb Ca Ca Nb Nb O O O O O O O O O O O O Nb Nb Ca Ca Nb Nb O O O O O O O O O O O O Nb Nb Ca Ca Nb Nb O O O O O O", "substrate_atoms": 63, "positions_from_the_learned_potential_A": [[4.95, 4.95, 6.6], [2.49, 2.48, 7.04], [0.0, 4.96, 9.14], [2.48, 4.96, 9.17], [0.01, 2.48, 9.18], [2.48, 2.48, 11.41], [0.0, 0.0, 11.75], [2.48, 2.48, 14.48], [0.0, 0.0, 14.82], [2.48, 2.48, 17.06], [4.96, 2.48, 17.06], [2.48, 4.96, 17.06], [4.96, 4.96, 19.29], [2.48, 2.48, 19.64], [4.96, 4.96, 22.36], [2.48, 2.48, 22.7], [4.95, 14.87, 24.93], [2.48, 0.0, 24.9], [0.01, 2.49, 24.92], [2.5, 2.43, 27.25], [4.95, 0.0, 27.43], [4.95, 9.91, 6.6], [2.49, 7.44, 7.04], [0.0, 9.91, 9.14], [2.48, 9.91, 9.17], [0.01, 7.44, 9.18], [2.48, 7.44, 11.41], [0.0, 4.96, 11.75], [2.48, 7.44, 14.48], [0.0, 4.96, 14.82], [2.48, 7.44, 17.06], [4.96, 7.44, 17.06], [2.48, 9.92, 17.06], [4.96, 9.92, 19.29], [2.48, 7.44, 19.64], [4.96, 9.92, 22.36], [2.48, 7.44, 22.7], [4.94, 4.95, 24.9], [2.44, 4.98, 24.92], [0.01, 7.44, 25.01], [2.49, 7.45, 27.26], [4.68, 4.84, 27.48], [4.95, 14.87, 6.6], [2.49, 12.39, 7.04], [0.0, 14.87, 9.14], [2.48, 14.87, 9.17], [0.01, 12.39, 9.18], [2.48, 12.4, 11.41], [0.0, 9.92, 11.75], [2.48, 12.4, 14.48], [0.0, 9.92, 14.82], [2.48, 12.4, 17.06], [4.96, 12.4, 17.06], [2.48, 14.88, 17.06], [4.96, 14.88, 19.29], [2.48, 12.4, 19.64], [4.96, 14.88, 22.36], [2.48, 12.4, 22.7], [0.02, 9.92, 24.9], [2.51, 9.9, 24.92], [4.96, 12.39, 24.92], [2.44, 12.47, 27.25], [0.27, 10.02, 27.48], [3.52, 1.57, 49.4], [1.44, 13.32, 49.39], [4.16, 5.98, 49.19], [0.8, 8.9, 49.19], [0.96, 3.61, 48.98], [3.99, 11.28, 48.98], [2.4, 2.46, 48.35], [2.56, 12.42, 48.34], [2.48, 7.44, 48.56], [4.96, 0.0, 48.28], [4.9, 4.93, 47.96], [0.05, 9.95, 47.97], [3.37, 3.77, 47.39], [1.58, 11.11, 47.39], [1.61, 1.19, 47.35], [3.35, 13.7, 47.35], [1.42, 5.94, 47.31], [3.53, 8.95, 47.32], [1.06, 8.92, 46.41], [3.88, 5.97, 46.41], [0.82, 13.5, 46.27], [4.15, 1.37, 46.27], [4.14, 11.09, 46.05], [0.82, 3.8, 46.04], [2.55, 9.85, 45.69], [2.4, 5.04, 45.69], [2.48, 0.0, 45.51], [4.96, 7.44, 45.1], [0.18, 12.41, 45.01], [4.77, 2.48, 45.01], [1.75, 11.21, 44.59], [3.2, 3.67, 44.58], [3.18, 8.71, 44.48], [1.77, 6.17, 44.47], [3.71, 13.41, 44.27], [1.25, 1.48, 44.26], [3.74, 1.47, 43.47], [1.22, 13.41, 43.47], [4.21, 6.14, 43.29], [0.75, 8.74, 43.29], [0.66, 3.63, 43.09], [4.29, 11.25, 43.09], [2.27, 2.45, 42.75], [2.69, 12.44, 42.75], [2.48, 7.44, 42.57], [0.0, 0.01, 42.22], [4.75, 5.0, 42.03], [0.21, 9.89, 42.03], [3.15, 3.82, 41.69], [1.81, 11.07, 41.69], [1.73, 1.31, 41.49], [3.23, 13.58, 41.49], [1.26, 5.98, 41.31], [3.7, 8.91, 41.31], [1.22, 8.91, 40.52], [3.73, 5.98, 40.52], [0.75, 13.58, 40.34], [4.21, 1.31, 40.33], [4.29, 11.07, 40.13], [0.66, 3.82, 40.13], [2.69, 9.89, 39.79], [2.27, 5.0, 39.79], [2.48, 0.0, 39.61], [4.96, 7.44, 39.26], [0.21, 12.44, 39.08], [4.75, 2.45, 39.08], [1.81, 11.25, 38.73], [3.14, 3.63, 38.73], [3.23, 8.75, 38.53], [1.73, 6.14, 38.53], [3.7, 13.41, 38.35], [1.26, 1.47, 38.35], [3.74, 1.47, 37.56], [1.22, 13.41, 37.56], [4.21, 6.14, 37.38], [0.75, 8.74, 37.38], [0.66, 3.63, 37.17], [4.29, 11.25, 37.18], [2.27, 2.45, 36.83], [2.69, 12.44, 36.83], [2.48, 7.44, 36.65], [0.0, 0.01, 36.3], [4.75, 5.0, 36.12], [0.21, 9.89, 36.12], [3.15, 3.82, 35.78], [1.81, 11.07, 35.77], [1.73, 1.31, 35.57], [3.23, 13.58, 35.58], [1.26, 5.98, 35.4], [3.7, 8.91, 35.39], [1.2, 8.91, 34.58], [3.76, 5.98, 34.59], [0.71, 13.6, 34.39], [4.25, 1.29, 34.39], [4.25, 11.09, 34.25], [0.71, 3.8, 34.24], [2.66, 9.93, 33.89], [2.3, 4.96, 33.9], [2.48, 0.0, 33.73], [0.0, 7.44, 33.31], [0.11, 12.47, 33.16], [4.84, 2.42, 33.15], [1.7, 11.22, 32.8], [3.26, 3.66, 32.8], [3.22, 8.75, 32.67], [1.74, 6.13, 32.67], [3.53, 13.31, 32.49], [1.42, 1.57, 32.49], [3.92, 1.46, 31.59], [1.04, 13.42, 31.59], [4.31, 6.18, 31.12], [0.66, 8.71, 31.12], [0.88, 3.75, 31.2], [4.07, 11.13, 31.2], [2.46, 2.54, 30.92], [2.49, 12.34, 30.92], [2.48, 7.44, 30.93], [4.96, 0.0, 30.2], [0.13, 5.02, 30.0], [4.83, 9.85, 30.01], [3.46, 3.66, 29.82], [1.49, 11.22, 29.82], [1.78, 1.46, 29.64], [3.17, 13.42, 29.64], [1.56, 6.03, 29.42], [3.4, 8.85, 29.43]], "relaxed_positions_A": [[4.95, 4.95, 6.6], [2.49, 2.48, 7.04], [0.0, 4.96, 9.14], [2.48, 4.96, 9.17], [0.01, 2.48, 9.18], [2.48, 2.48, 11.41], [0.0, 0.0, 11.75], [2.48, 2.48, 14.48], [0.0, 0.0, 14.82], [2.48, 2.48, 17.06], [4.96, 2.48, 17.06], [2.48, 4.96, 17.06], [4.96, 4.96, 19.29], [2.48, 2.48, 19.64], [4.96, 4.96, 22.36], [2.48, 2.48, 22.7], [4.96, 14.88, 24.93], [2.48, 0.0, 24.9], [0.01, 2.49, 24.93], [2.5, 2.44, 27.28], [4.96, 0.0, 27.44], [4.95, 9.91, 6.6], [2.49, 7.44, 7.04], [0.0, 9.91, 9.14], [2.48, 9.91, 9.17], [0.01, 7.44, 9.18], [2.48, 7.44, 11.41], [0.0, 4.96, 11.75], [2.48, 7.44, 14.48], [0.0, 4.96, 14.82], [2.48, 7.44, 17.06], [4.96, 7.44, 17.06], [2.48, 9.92, 17.06], [4.96, 9.92, 19.29], [2.48, 7.44, 19.64], [4.96, 9.92, 22.36], [2.48, 7.44, 22.7], [4.93, 4.95, 24.89], [2.45, 4.97, 24.92], [0.0, 7.44, 25.0], [2.48, 7.44, 27.29], [4.73, 4.87, 27.5], [4.95, 14.87, 6.6], [2.49, 12.39, 7.04], [0.0, 14.87, 9.14], [2.48, 14.87, 9.17], [0.01, 12.39, 9.18], [2.48, 12.4, 11.41], [0.0, 9.92, 11.75], [2.48, 12.4, 14.48], [0.0, 9.92, 14.82], [2.48, 12.4, 17.06], [4.96, 12.4, 17.06], [2.48, 14.88, 17.06], [4.96, 14.88, 19.29], [2.48, 12.4, 19.64], [4.96, 14.88, 22.36], [2.48, 12.4, 22.7], [0.02, 9.92, 24.89], [2.51, 9.9, 24.92], [4.95, 12.39, 24.93], [2.45, 12.44, 27.28], [0.23, 10.0, 27.5], [3.52, 1.56, 49.43], [1.44, 13.32, 49.43], [4.16, 5.98, 49.22], [0.8, 8.9, 49.22], [0.96, 3.61, 49.02], [3.99, 11.27, 49.02], [2.4, 2.46, 48.38], [2.56, 12.42, 48.37], [2.48, 7.43, 48.59], [4.96, 0.0, 48.32], [4.9, 4.93, 48.0], [0.05, 9.95, 48.0], [3.37, 3.77, 47.42], [1.58, 11.11, 47.42], [1.61, 1.19, 47.39], [3.35, 13.69, 47.38], [1.42, 5.94, 47.35], [3.53, 8.94, 47.36], [1.06, 8.92, 46.44], [3.88, 5.97, 46.45], [0.82, 13.5, 46.31], [4.15, 1.37, 46.3], [4.13, 11.09, 46.08], [0.81, 3.79, 46.08], [2.55, 9.85, 45.73], [2.4, 5.03, 45.73], [2.48, 0.0, 45.54], [4.96, 7.43, 45.14], [0.18, 12.41, 45.05], [4.77, 2.47, 45.04], [1.75, 11.21, 44.62], [3.2, 3.67, 44.62], [3.18, 8.71, 44.51], [1.77, 6.17, 44.51], [3.71, 13.41, 44.3], [1.25, 1.47, 44.3], [3.74, 1.47, 43.51], [1.22, 13.41, 43.51], [4.21, 6.14, 43.33], [0.75, 8.74, 43.33], [0.66, 3.63, 43.12], [4.29, 11.25, 43.13], [2.27, 2.45, 42.78], [2.69, 12.43, 42.78], [2.48, 7.44, 42.6], [0.0, 0.0, 42.25], [4.75, 5.0, 42.07], [0.21, 9.88, 42.07], [3.15, 3.81, 41.73], [1.81, 11.07, 41.72], [1.73, 1.31, 41.52], [3.23, 13.58, 41.53], [1.26, 5.97, 41.35], [3.7, 8.91, 41.34], [1.22, 8.91, 40.55], [3.73, 5.98, 40.55], [0.75, 13.57, 40.37], [4.21, 1.31, 40.37], [4.29, 11.07, 40.17], [0.66, 3.82, 40.17], [2.69, 9.88, 39.83], [2.27, 5.0, 39.83], [2.48, 0.0, 39.64], [4.96, 7.44, 39.3], [0.21, 12.44, 39.11], [4.75, 2.44, 39.11], [1.81, 11.25, 38.77], [3.14, 3.63, 38.77], [3.23, 8.75, 38.57], [1.73, 6.13, 38.57], [3.7, 13.41, 38.39], [1.26, 1.47, 38.39], [3.74, 1.47, 37.59], [1.22, 13.41, 37.59], [4.21, 6.14, 37.41], [0.75, 8.74, 37.41], [0.66, 3.63, 37.21], [4.29, 11.25, 37.21], [2.27, 2.45, 36.87], [2.69, 12.43, 36.87], [2.48, 7.44, 36.69], [0.0, 0.0, 36.34], [4.75, 5.0, 36.16], [0.21, 9.88, 36.16], [3.15, 3.81, 35.81], [1.81, 11.07, 35.81], [1.73, 1.31, 35.61], [3.23, 13.58, 35.61], [1.26, 5.97, 35.43], [3.7, 8.91, 35.43], [1.2, 8.91, 34.62], [3.76, 5.97, 34.62], [0.72, 13.59, 34.43], [4.24, 1.29, 34.43], [4.25, 11.09, 34.27], [0.71, 3.8, 34.27], [2.66, 9.93, 33.92], [2.3, 4.95, 33.92], [2.48, 0.0, 33.76], [-0.0, 7.44, 33.34], [0.11, 12.47, 33.18], [4.84, 2.41, 33.18], [1.7, 11.22, 32.83], [3.26, 3.66, 32.83], [3.23, 8.75, 32.7], [1.73, 6.13, 32.7], [3.53, 13.31, 32.53], [1.43, 1.57, 32.53], [3.92, 1.46, 31.62], [1.04, 13.42, 31.62], [4.3, 6.17, 31.16], [0.66, 8.71, 31.16], [0.89, 3.75, 31.24], [4.07, 11.13, 31.24], [2.46, 2.55, 30.95], [2.5, 12.33, 30.95], [2.48, 7.44, 30.96], [4.96, 0.0, 30.21], [0.13, 5.03, 30.03], [4.83, 9.85, 30.03], [3.47, 3.66, 29.84], [1.49, 11.22, 29.84], [1.77, 1.46, 29.67], [3.19, 13.42, 29.67], [1.57, 6.02, 29.47], [3.39, 8.86, 29.47]], "largest_force_eV_per_A": 0.014}, "notes_on_the_results": {"warnings": ["In the slab of CaNb₂O₆, the elements' potentials have shifted from the bulk's by amounts that differ by 0.30 eV, and their mean places its edges."]}, "run_times": ["structure search with the learned potential PET-MAD and D3 (189 atoms): 603 s on 16 vCPUs (AMD EPYC).", "r²SCAN+rVV10 potentials and edges of a bulk crystal in our DFT code, 2 runs (7 to 36 atoms): 7 to 12 s each on 16 vCPUs (AMD EPYC).", "HSE06 band edges of a bulk crystal in our DFT code (7 atoms): 10 s on 16 vCPUs (AMD EPYC).", "HSE06 band edges of a bulk crystal in our DFT code (36 atoms): 21 s on 60 vCPUs (AMD EPYC).", "r²SCAN+rVV10 relaxation of a slab in our DFT code, 3 runs (63 to 189 atoms): 27 to 713 s each on 16 vCPUs (AMD EPYC, Intel Xeon).", "r²SCAN+rVV10 single point of a slab in our DFT code, 3 runs (63 to 189 atoms): 19 to 339 s each on 16 vCPUs (AMD EPYC, Intel Xeon)."]}